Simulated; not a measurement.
{"material": "P2/c ScTaO₄(11-1) on C2/c K₂PaF₇(001)", "family": "junctions of semiconductors and insulators", "design": {"substrate": "K2PaF7", "film": "ScTaO4", "fit": 1}, "method": "One abrupt interface between two stoichiometric slabs in vacuum, at 0 K, with the film strained to the substrate. Indices are on the axes of each space group's standard setting. Each crystal was relaxed beforehand in r²SCAN+rVV10 in VASP. The learned potential PET-MAD ranked its faces and endings, and with D3 chose the arrangement, and but for magnetic metals and some other magnets set the film's thinning and inner displacements and each slab's far face, which DFT holds as they are. r²SCAN+rVV10 in our DFT code (PAW, 480 eV, dipole correction) relaxed up to 6 Å on each side of the interface, and the same atoms of each slab alone, for up to three pairs of endings. The values are those of the pair with the highest work of separation less the cost of its two cuts, which is the potential's less what the bare slabs gain in DFT. Band edges are those of the unstrained bulk crystals in HSE06, plus any spin–orbit shift from r²SCAN in VASP, lined up by the atoms' potentials in each slab's middle, and followed to the interface along any field there.", "check_against_measurements": {"summary": "The valence offsets were compared with published measurements on 103 pairs, whatever face was measured, and the conduction offsets on 40, many of them derived from measured gaps. They were 0.91 and 0.93 eV off (root mean square). Half of the valence offsets were within 0.38 eV, but 19 missed by over 1 eV, and the worst by 3.9 eV. Sorted afterwards, those with a face that is said to be made neutral by a partly filled plane, or with a warning of a field, did no better than predicting no change, and those with a gap of over 6 eV were about 1.2 eV off. The work and the dipole are unchecked. About a fifth of the library was added after this comparison: most of its magnets, ordered alloys and semimetals, every crystal of over 24 atoms, and those with Pr, Nd or a noble gas.", "properties": {"valence offset": {"bar": "missed, with a mean error in a change of 0.92 eV, against a bar of 0.35 and 1.76 for predicting no change", "least_change_taken_as_resolved": "0.95 eV"}, "conduction offset": {"bar": "missed, with a mean error in a change of 0.70 eV, against a bar of 0.35 and 1.42 for predicting no change", "least_change_taken_as_resolved": "0.95 eV"}}}, "warnings": ["Nothing tests how far the two crystals would react in time, or whether this interface could be grown. Other faces, endings or oxygen contents can give very different values."], "caution": "Some of these results are doubtful; see the notes after them.", "substrate": {"formula": "K2PaF7", "space_group": "C2/c", "lattice_lengths_A": [13.579, 6.624, 8.084], "face": "(001)", "cells_in_the_ending": 1, "outer_planes_before_relaxing": "F, F at 0.9 Å, F at 1.4 Å, K₂PaF at 2.1 Å (the cut goes through a plane of F₂, and leaves it partly filled, with F)", "on_the_relaxed_bare_face": "each element's outermost atom lies at a depth of 0.0 Å for F, 1.9 Å for Pa and 1.9 Å for K", "hse06_gap_eV": 5.92, "r2scan_rvv10_gap_without_spin_orbit_coupling_eV": 4.61, "spin_orbit_coupling_included": true, "bare_ionisation_energy_eV": 10.5, "bare_electron_affinity_eV": 4.58}, "film": {"formula": "ScTaO4", "space_group": "P2/c", "lattice_lengths_A": [4.803, 5.675, 5.108], "face": "(11-1)", "cells_in_the_ending": 1, "outer_planes_before_relaxing": "O₂, O at 0.4 Å, ScTaO₂ at 1.1 Å, ScTa at 1.4 Å", "on_the_relaxed_bare_face": "each element's outermost atom lies at a depth of 0.0 Å for O, 0.9 Å for Sc and 1.0 Å for Ta", "note": "The lattice lengths are the unstrained crystal's, and the bare levels the strained film's.", "hse06_gap_eV": 5.79, "r2scan_rvv10_gap_without_spin_orbit_coupling_eV": 4.66, "spin_orbit_coupling_included": true, "bare_ionisation_energy_eV": 8.6, "bare_electron_affinity_eV": 2.81}, "fit": "1 cell of ScTaO₄(11-1) on 1 of K₂PaF₇(001), with [101] along [010], in 45.0 Å² and 132 atoms; the film is strained by +1.9% and −4.7% in the plane and +1.3% along its normal", "values": {"valence_offset_eV": 1.8, "conduction_offset_eV": 1.67, "work_of_separation_J_per_m2": 1.23, "shortest_distance_across_A": 2.02, "interface_dipole_eV": -0.11, "alignment": "staggered (type II), with the lower conduction edge in K₂PaF₇ and the higher valence edge in ScTaO₄"}, "standard_errors": {}, "definitions": {"valence_offset_eV": "The film's valence edge less the substrate's.", "conduction_offset_eV": "The film's conduction edge less the substrate's.", "work_of_separation_J_per_m2": "The energy to part the interface into two relaxed slabs, with the film still strained.", "shortest_distance_across_A": "The shortest distance between an atom of the substrate and one of the film.", "interface_dipole_eV": "How far joining raises the film's levels against the substrate's, from where a common vacuum level puts them."}, "search": ["the learned potential PET-MAD, with D3's dispersion, relaxed 32 placings, and has a work of separation of 1.35 J/m² for this one", "K₂PaF₇ ends, before relaxing and in one cell of its face, in F, F at 0.9 Å, F at 1.4 Å, K₂PaF at 2.1 Å (the cut goes through a plane of F₂, and leaves it partly filled, with F)", "ScTaO₄ ends, before relaxing and in one cell of its face, in O₂, O at 0.4 Å, ScTaO₂ at 1.1 Å, ScTa at 1.4 Å"], "other_endings": [], "bonding": "shortest distance across 2.02 Å (Sc–F, the film's atom first); contacts within 1.17 times their covalent radii and 0.7 Å of both atoms' shortest: Sc–F 4.4 per nm² at 2.02–2.32 Å, Ta–F 2.2 per nm² at 2.07 Å, O–Pa 2.2 per nm² at 2.16 Å, O–K 4.4 per nm² at 2.81–3.01 Å, Ta–K 2.2 per nm² at 3.47 Å", "structure": {"cell_A": [[6.624, 0.0, 0.0], [3.312, 6.79, 0.0], [0.0, 0.0, 51.2]], "symbols": "F F F K Pa F K F F F F F F K Pa F K F F F F F F K Pa F K F F F F F F K Pa F K F F F F F F K Pa F K F F F F F F K Pa F K F F F O O O Sc Ta O O Ta Sc O O O O O O Sc Ta O O Sc Ta O O O O O O Sc Ta O O Ta Sc O O O O O O Sc Ta O O Ta Sc O O O O O O Sc Ta O O Ta Sc O O O O O O Sc Ta O O Sc Ta O O O", "substrate_atoms": 60, "positions_from_the_learned_potential_A": [[7.29, 6.65, 6.54], [1.69, 1.01, 7.48], [4.45, 2.41, 7.71], [3.84, 4.92, 8.49], [3.54, 0.58, 8.44], [5.66, 0.15, 8.76], [6.75, 2.58, 9.02], [6.71, 5.2, 8.77], [2.65, 2.7, 9.55], [1.9, 0.13, 9.94], [4.91, 3.71, 10.66], [4.3, 1.1, 10.66], [2.51, 4.91, 11.04], [6.59, 0.47, 11.82], [3.18, 2.95, 11.78], [7.6, 2.91, 11.66], [6.6, 5.4, 11.84], [2.54, 1.03, 12.54], [4.22, 4.87, 13.01], [4.82, 2.29, 13.07], [8.43, 6.02, 13.88], [2.41, 3.43, 13.94], [0.77, 0.48, 14.41], [6.67, 2.93, 15.08], [3.46, 5.33, 15.12], [5.66, 5.33, 15.12], [3.36, 0.94, 15.15], [4.09, 3.39, 15.82], [5.72, 0.44, 16.29], [8.43, 4.64, 16.35], [1.51, 1.58, 17.16], [4.22, 5.79, 17.22], [5.85, 2.84, 17.69], [6.58, 5.28, 18.36], [6.48, 0.9, 18.4], [4.28, 0.9, 18.4], [3.27, 3.3, 18.44], [9.16, 5.74, 19.1], [7.53, 2.79, 19.58], [1.51, 0.21, 19.64], [5.11, 3.94, 20.44], [5.72, 1.36, 20.51], [7.37, 5.25, 21.15], [3.33, 0.9, 21.47], [6.78, 3.22, 21.74], [2.33, 3.24, 21.7], [3.44, 5.59, 21.68], [0.66, 1.22, 22.48], [5.76, 5.5, 23.17], [4.92, 2.78, 22.8], [7.86, 5.8, 25.07], [7.31, 3.49, 23.82], [2.96, 1.17, 24.15], [2.71, 3.53, 25.35], [5.82, 6.17, 25.26], [3.76, 6.0, 24.7], [5.72, 1.46, 24.86], [5.47, 4.02, 25.91], [3.82, 1.23, 26.6], [1.2, 1.36, 26.29], [2.98, 3.38, 44.66], [6.9, 3.28, 44.5], [4.77, 5.53, 44.42], [6.6, 5.24, 43.75], [1.62, 2.25, 43.68], [8.51, 5.99, 43.88], [3.02, 0.84, 43.77], [3.36, 4.82, 43.51], [4.92, 1.36, 43.32], [6.92, 1.12, 42.84], [4.73, 3.33, 42.62], [1.98, 3.46, 42.3], [6.44, 5.31, 41.71], [3.7, 5.39, 41.57], [4.75, 0.71, 41.37], [6.73, 0.5, 40.81], [5.08, 3.97, 40.82], [2.05, 1.14, 40.64], [6.46, 2.74, 40.48], [1.77, 3.34, 40.27], [6.72, 6.69, 40.29], [3.75, 3.15, 39.76], [8.2, 5.29, 39.58], [5.46, 5.36, 39.39], [6.58, 0.45, 38.68], [3.85, 0.54, 38.48], [1.63, 2.65, 38.28], [3.58, 2.48, 37.72], [8.59, 5.9, 37.76], [5.54, 3.06, 37.59], [3.33, 4.66, 37.42], [6.91, 1.82, 37.26], [5.29, 5.24, 37.3], [7.24, 5.07, 36.74], [1.71, 0.39, 36.53], [5.61, 0.48, 36.34], [3.41, 2.36, 35.63], [7.31, 2.44, 35.44], [5.09, 4.55, 35.23], [7.04, 4.38, 34.67], [2.12, 1.02, 34.71], [9.0, 4.96, 34.55], [6.8, 6.57, 34.38], [3.74, 3.72, 34.21], [5.44, 0.36, 34.25], [0.77, 0.19, 33.69], [5.18, 2.3, 33.49], [2.45, 2.38, 33.3], [6.88, 4.28, 32.6], [4.16, 4.35, 32.41], [8.58, 6.48, 32.22], [3.91, 6.29, 31.66], [5.61, 2.93, 31.67], [2.55, 0.09, 31.52], [6.98, 1.7, 31.35], [7.24, 5.65, 31.18], [2.31, 2.29, 31.18], [4.27, 2.13, 30.63], [8.68, 4.23, 30.47], [5.93, 4.3, 30.26], [3.76, 6.23, 29.62], [7.64, 6.3, 29.39], [2.12, 1.61, 29.14], [4.07, 1.42, 28.57], [2.43, 4.85, 28.6], [6.04, 2.01, 28.33], [3.82, 3.62, 28.19], [5.8, 4.15, 28.18], [0.76, 0.67, 28.17], [7.7, 4.08, 27.62], [5.5, 6.11, 27.43], [9.4, 6.25, 27.32]], "relaxed_positions_A": [[7.29, 6.65, 6.54], [1.69, 1.01, 7.48], [4.45, 2.41, 7.71], [3.84, 4.92, 8.49], [3.54, 0.58, 8.44], [5.66, 0.15, 8.76], [6.75, 2.58, 9.02], [6.71, 5.2, 8.77], [2.65, 2.7, 9.55], [1.9, 0.13, 9.94], [4.91, 3.71, 10.66], [4.3, 1.1, 10.66], [2.51, 4.91, 11.04], [6.59, 0.47, 11.82], [3.18, 2.95, 11.78], [7.6, 2.91, 11.66], [6.6, 5.4, 11.84], [2.54, 1.03, 12.54], [4.22, 4.87, 13.01], [4.82, 2.29, 13.07], [8.43, 6.02, 13.88], [2.41, 3.43, 13.94], [0.77, 0.48, 14.41], [6.67, 2.93, 15.08], [3.46, 5.33, 15.12], [5.66, 5.33, 15.12], [3.36, 0.94, 15.15], [4.09, 3.39, 15.82], [5.72, 0.44, 16.29], [8.43, 4.64, 16.35], [1.51, 1.58, 17.16], [4.22, 5.79, 17.22], [5.85, 2.84, 17.69], [6.58, 5.28, 18.36], [6.48, 0.9, 18.4], [4.28, 0.9, 18.4], [3.27, 3.3, 18.44], [9.16, 5.74, 19.1], [7.53, 2.79, 19.58], [1.51, 0.21, 19.64], [5.11, 3.94, 20.44], [5.72, 1.36, 20.51], [7.36, 5.23, 21.12], [3.31, 0.9, 21.51], [6.77, 3.24, 21.73], [2.31, 3.25, 21.67], [3.45, 5.58, 21.71], [0.68, 1.24, 22.42], [5.8, 5.43, 23.17], [4.95, 2.74, 22.78], [7.84, 5.77, 25.02], [7.33, 3.44, 23.79], [2.96, 1.13, 24.13], [2.72, 3.51, 25.36], [5.82, 6.16, 25.27], [3.8, 5.99, 24.63], [5.72, 1.44, 24.87], [5.47, 4.02, 25.86], [3.82, 1.16, 26.57], [1.22, 1.3, 26.25], [2.97, 3.35, 44.63], [6.89, 3.25, 44.47], [4.76, 5.51, 44.39], [6.59, 5.21, 43.72], [1.61, 2.23, 43.65], [8.5, 5.96, 43.86], [3.01, 0.82, 43.75], [3.35, 4.79, 43.48], [4.91, 1.33, 43.29], [6.92, 1.09, 42.81], [4.73, 3.31, 42.59], [1.97, 3.44, 42.28], [6.43, 5.28, 41.68], [3.69, 5.36, 41.54], [4.75, 0.68, 41.34], [6.73, 0.47, 40.78], [5.07, 3.95, 40.79], [2.05, 1.11, 40.61], [6.45, 2.71, 40.45], [1.77, 3.31, 40.24], [6.71, 6.67, 40.26], [3.75, 3.13, 39.74], [8.19, 5.27, 39.55], [5.45, 5.34, 39.36], [6.57, 0.43, 38.65], [3.84, 0.52, 38.46], [1.62, 2.63, 38.25], [3.57, 2.45, 37.69], [8.58, 5.88, 37.73], [5.53, 3.03, 37.56], [3.33, 4.64, 37.4], [6.9, 1.79, 37.23], [5.28, 5.22, 37.27], [7.23, 5.05, 36.71], [1.71, 0.37, 36.51], [5.6, 0.45, 36.31], [3.41, 2.33, 35.6], [7.3, 2.42, 35.41], [5.09, 4.53, 35.2], [7.04, 4.36, 34.65], [2.11, 0.99, 34.68], [8.99, 4.94, 34.52], [6.79, 6.54, 34.35], [3.74, 3.7, 34.19], [5.43, 0.33, 34.23], [0.76, 0.16, 33.67], [5.17, 2.27, 33.46], [2.44, 2.36, 33.27], [6.88, 4.25, 32.56], [4.15, 4.32, 32.37], [8.57, 6.45, 32.17], [3.91, 6.27, 31.65], [5.6, 2.9, 31.65], [2.55, 0.06, 31.48], [6.98, 1.68, 31.31], [7.24, 5.62, 31.15], [2.31, 2.26, 31.17], [4.26, 2.09, 30.6], [8.67, 4.2, 30.43], [5.93, 4.26, 30.22], [3.76, 6.2, 29.59], [7.64, 6.26, 29.35], [2.12, 1.57, 29.1], [4.06, 1.38, 28.56], [2.42, 4.82, 28.57], [6.03, 1.96, 28.28], [3.82, 3.58, 28.16], [5.8, 4.1, 28.16], [0.76, 0.63, 28.15], [7.71, 4.04, 27.59], [5.51, 6.07, 27.41], [9.44, 6.18, 27.27]], "largest_force_eV_per_A": 0.063}, "notes_on_the_results": {"warnings": ["K₂PaF₇'s bare levels, and so the dipole, are those of its partly filled plane, and may be far from a real surface's. So may the line-up, where the crystals hardly bond.", "The joined cell has rearranged, moving an atom of F in K₂PaF₇ by 3.2 Å, and another search could end elsewhere."]}, "run_times": ["structure search with the learned potential PET-MAD and D3 (132 atoms): 525 s on 16 vCPUs (AMD EPYC).", "r²SCAN+rVV10 potentials and edges of a bulk crystal in our DFT code (20 atoms): 11 s on 16 vCPUs (AMD EPYC).", "HSE06 band edges of a bulk crystal in our DFT code (20 atoms): 51 s on 60 vCPUs (Intel Xeon).", "r²SCAN+rVV10 potentials and edges of a bulk crystal in our DFT code (12 atoms): 5 s on 16 vCPUs (AMD EPYC).", "HSE06 band edges of a bulk crystal in our DFT code (12 atoms): 11 s on 16 vCPUs (AMD EPYC).", "r²SCAN+rVV10 relaxation of a slab in our DFT code, 2 runs (60 to 132 atoms): 571 to 2,480 s each on 16 vCPUs (Intel Xeon).", "r²SCAN+rVV10 single point of a slab in our DFT code, 2 runs (60 to 132 atoms): 249 to 566 s each on 16 vCPUs (Intel Xeon).", "r²SCAN+rVV10 relaxation of a slab in our DFT code (72 atoms): 146 s on 16 vCPUs (Intel Xeon).", "r²SCAN+rVV10 single point of a slab in our DFT code (72 atoms): 72 s on 16 vCPUs (Intel Xeon)."]}